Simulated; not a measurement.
{"formula": "Cs2CoAt4", "space_group": "P2_1/m", "property": "orbital make-up of the electronic states", "method": {"name": "r²SCAN+rVV10, with Löwdin's projections of the states", "program": "our DFT code", "known_error": "In our tests on 61 crystals, our DFT code and VASP agreed within 0.05 eV on a centre and 1 point on a share nine times in ten, but another choice of orbitals often changes a share by 10 to 60% of itself, and typically moves a centre by 0.1 eV, or by 0.3 for an early metal's d and 0.7 for a metal's p."}, "notes": ["Our DFT code projects the states on free atoms' orbitals, made orthogonal by Löwdin's method, and our own script averages over energy, so counts and shares are approximate.", "A shell's centre is the mean energy of the middle 80% of its filled states, over all its element's atoms, and its marks are the means around their 10% and 90% points. Its count includes its share of the bonds, so a formally empty shell has one too.", "Energies are from the valence-band top, and states are counted down to −12 eV, or −17 for Cs 5p and At 6p. A shell may have gaps between its marks, so its centre is a mean and needn't be a level. Weight in a distant band can pull a mark far out, and the centre too.", "The shares of the highest filled and the lowest empty state are means over any states that are degenerate with them. Those within 0.3 eV can differ, since a flatter band nearby can outweigh that state.", "The rest of the states lies in shells that aren't named, such as most elements' outer s, or in no orbital, as between the atoms. Most metals' empty p shells aren't projected on, so their neighbours' counts and shares take in part of that weight.", "The empty d shell of Cs isn't projected on, so the other atoms' shares take in part of that weight.", "These states are calculated without spin–orbit coupling, which would split At 6p and Cs 5p.", "The remaining notes are on the crystal's structure and ground state.", "Nearly all the compounds of At from which the hull is built are copies of like elements' compounds, so a missing competing phase is likelier than usual.", "Spin–orbit coupling, left out unless a result names it, is strong in At. In our r²SCAN tests it raised four astatides' formation energies by 0.2 eV per At atom, lowered KAtF₄'s by as much, and narrowed the astatides' gaps by up to 0.9 eV.", "Without a U, the gap in r²SCAN+rVV10 of a compound with moments on an open d shell can be several times too narrow.", "With spin–orbit coupling a gap in r²SCAN+rVV10 is usually too narrow, so it needn't be nearer the real one than the gap without.", "r²SCAN+rVV10 can choose the wrong magnetic order, or give one to a crystal that really has none."], "caution": "The crystal's structure or ground state is in some doubt; see the notes after the results.", "structure": {"cell": {"a": 7.774, "b": 8.235, "c": 11.133, "beta": 110.9}, "sites": [["Cs", "2e", 0.167, 0.25, 0.4675], ["Cs", "2e", 0.7256, 0.25, 0.899], ["Co", "2e", 0.6036, 0.25, 0.2759], ["At", "2e", 0.2408, 0.25, 0.145], ["At", "2e", 0.6949, 0.25, 0.5346], ["At", "4f", 0.2443, 0.0081, 0.7904]], "relaxed_in": "r²SCAN+rVV10", "starting_structure": "a guess, made by putting other elements into another crystal's structure, with its cell estimated from like compounds, by learned potentials and a fit to DFT's volumes"}, "values": {"filled_shells": {"Cs 5p": {"electrons_per_atom": 6.0, "centre_eV": -7.99, "lower_mark_eV": -8.1, "upper_mark_eV": -7.9}, "Co 3d": {"electrons_per_atom": 7.5, "centre_eV": -2.21, "lower_mark_eV": -3.6, "upper_mark_eV": -0.2}, "At 6p": {"electrons_per_atom": 5.5, "centre_eV": -1.47, "lower_mark_eV": -3.0, "upper_mark_eV": -0.5}}, "shares_within_0.3_eV_of_the_valence_band_top_percent": {"At 6p": 54, "Co 3d": 44, "the rest": 2}, "shares_within_0.3_eV_of_the_conduction_band_bottom_percent": {"Co 3d": 77, "At 6p": 17, "the rest": 6}, "shares_of_the_highest_filled_state_percent": {"At 6p": 60, "Co 3d": 39, "the rest": 2}, "shares_of_the_lowest_empty_state_percent": {"Co 3d": 80, "At 6p": 12, "the rest": 8}}, "ground_state": {"method": "r²SCAN+rVV10", "program": "our DFT code", "energy_above_hull_meV_per_atom": 0, "magnetic_order": "antiferromagnetic"}, "notes_on_the_results": {"notes": ["The highest energy at which Cs 5p holds most of the states is −7.80 eV, and the next band begins 3.95 eV above that.", "The remaining notes are on the crystal's structure and ground state.", "The ground state's band edges weren't searched for again with spin–orbit coupling, so its gap with that may be too wide."]}, "run_times": {"this_property": ["Our DFT code, r²SCAN+rVV10 single point with density of states (28 atoms, 3×3×3 k-mesh, 150-point k-mesh for the density of states, spin-polarised): 10 min on 16 vCPUs (Intel Xeon)."]}}